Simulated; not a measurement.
{"formula": "CsKPoO3", "space_group": "P-3m1", "property": "Bader charges", "method": {"name": "r²SCAN, with Bader's analysis of the density", "program": "our DFT code", "known_error": "In our tests on over 100 crystals, our DFT code's and VASP's mean charges of an element differed by 0.01 e in the median, and by about 0.3 e at most, in perchlorates, where our DFT code's match a calculation with all the electrons."}, "notes": ["A Bader charge is not an oxidation state: in a salt it's usually smaller, and in an alloy it also counts how the atoms share the space.", "Our own script averages the atoms' charges, and gives any maximum of the density on a bond between two like atoms of a non-metal or metalloid to those atoms.", "The values leave out spin–orbit coupling.", "The remaining notes are on the crystal's structure and ground state.", "Rough estimates, from structures that learned potentials relaxed, put some other structures of this formula higher, and DFT didn't calculate them.", "Nearly all the compounds of Po from which the hull is built are copies of like elements' compounds, so a missing competing phase is likelier than usual."], "caution": "The crystal's structure or ground state is in some doubt; see the notes after the results.", "values": {"mean_charges_e": {"Cs": 0.84, "K": 0.86, "Po": 1.95, "O": -1.22}, "mean_basin_volumes_Å3": {"Cs": 35.1, "K": 19.7, "Po": 27.1, "O": 19.3}}, "structure": {"cell": {"a": 6.546, "c": 7.533}, "sites": [["Cs", "2d", "1/3", "2/3", 0.1246], ["K", "1a", 0, 0, 0], ["K", "1b", 0, 0, 0.5], ["Po", "2d", "1/3", "2/3", 0.6367], ["O", "6i", 0.1801, 0.8199, 0.7595]], "relaxed_in": "r²SCAN", "starting_structure": "a guess, made by putting other elements into another crystal's structure, with its cell estimated from like compounds, by learned potentials and a fit to DFT's volumes"}, "ground_state": {"method": "r²SCAN", "program": "our DFT code", "energy_above_hull_meV_per_atom": 23, "magnetic_order": "none"}, "notes_on_the_results": {"notes": ["The remaining notes are on the crystal's structure and ground state.", "Spin–orbit coupling narrows the gap in r²SCAN little, if at all. In our tests on such compounds of Pb, Bi or Po, that gap was typically 20 to 30% narrower than HSE06's, which may itself be too wide."]}, "run_times": {"this_property": ["Our DFT code, r²SCAN single point with Bader charges (12 atoms, 144 k-points): 20 s on 4 vCPUs (Intel Xeon)."]}}